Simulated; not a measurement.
{"formula": "Fr2ThO3", "space_group": "C2/m", "property": "band gap", "method": {"name": "HSE06, without phonons or spin–orbit coupling, but for the values that name the coupling", "program": "dft", "known_error": "In our tests on 150 semiconductors to which it gave 1 to 4 eV, HSE06 missed the measured gap by 0.3 eV on average, and was up to about 1 eV too narrow in ionic ones."}, "notes": ["HSE06's band edges were sought on its k-mesh, at points where the ground state's bands lie at or near their edges, and where its own levels pointed to a narrower gap. So a place that symmetry doesn't fix is usually taken from those bands, and is only rough.", "The change that spin–orbit coupling makes to the gap is from HSE06 made self-consistent with it.", "In our tests on 16 gaps under 4 eV, HSE06 with the coupling was 0.2 eV narrower than measured on average, and it can be 1 eV narrower in an ionic crystal.", "Coordinates of k are in the reciprocal axes of the conventional cell.", "The remaining notes are on the crystal's structure and ground state.", "Nearly all the compounds of Fr from which the hull is built are copies of like elements' compounds, so a missing competing phase is likelier than usual."], "structure": {"cell": {"a": 6.71, "b": 11.577, "c": 7.575, "beta": 107.31}, "sites": [["Fr", "2a", 0, 0, 0], ["Fr", "2d", 0, 0.5, 0.5], ["Fr", "4g", 0, 0.3392, 0], ["Th", "4h", 0, 0.1666, 0.5], ["O", "4i", 0.1415, 0, 0.6726], ["O", "8j", 0.229, 0.2094, 0.3229]], "relaxed_in": "r²SCAN", "starting_structure": "a guess, made by putting other elements into another crystal's structure, with its cell estimated from like compounds, by learned potentials and a fit to DFT's volumes"}, "values": {"band_gap_eV": 3.73, "gap_type": "indirect", "valence_top_at": "near k = (0, 0.44, 0)", "conduction_bottom_at": "Γ", "least_direct_gap_eV": 3.77, "least_direct_gap_at": "Γ", "band_gap_with_spin_orbit_eV": 3.56, "least_direct_gap_with_spin_orbit_eV": 3.65}, "ground_state": {"method": "r²SCAN", "program": "dft", "energy_above_hull_meV_per_atom": 34, "band_gap_eV": 3.05, "band_gap_with_spin_orbit_eV": 2.93, "magnetic_order": "none"}, "notes_on_the_results": {"notes": ["At their nearest, the two edges' k-points lie 0.24 Å⁻¹ apart."]}, "run_times": {"this_property": ["HSE06 single point with band energies, 2 runs (12 atoms): 15 s (18 k-points, bands at 2 k-points) and 25 s (3×3×3 k-mesh, bands at 8 k-points) on 16 vCPUs (Intel Xeon).", "HSE06+SOC single point with band energies (12 atoms, 18 k-points, bands at 2 k-points): 18 min on 32 vCPUs (Intel Xeon).", "Together these used 9.9 vCPU-hours."]}}